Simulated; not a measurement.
{"material": "Fd-3m NdPt₂(111) on P2₁2₁2 As₂SO₆(001)", "family": "metals on semiconductors and insulators", "design": {"substrate": "As2SO6", "film": "NdPt2", "fit": 1}, "method": "One abrupt interface between two stoichiometric slabs in vacuum, at 0 K, with the film strained to the substrate. Indices are on the axes of each space group's standard setting. Each crystal was relaxed beforehand in r²SCAN+rVV10 in VASP. The learned potential PET-MAD ranked its faces and endings, and with D3 chose the arrangement, and but for magnetic metals and some other magnets set the film's thinning and inner displacements and each slab's far face, which DFT holds as they are. r²SCAN+rVV10 in our DFT code (PAW, 480 eV, dipole correction) relaxed up to 6 Å on each side of the interface, and the same atoms of each slab alone, for up to three pairs of endings. The values are those of the pair with the highest work of separation less the cost of its two cuts, which is the potential's less what the bare slabs gain in DFT. Band edges are those of the unstrained bulk crystals in HSE06, plus any spin–orbit shift from r²SCAN in VASP, lined up by the atoms' potentials in each slab's middle, and followed to the interface along any field there.", "check_against_measurements": {"summary": "The barriers were compared with published measurements on 249 pairs, whatever face was measured and with a pair's two barriers related by its measured gap, and were 0.45 eV off for electrons and 0.53 for holes (root mean square), with the largest misses on wide gaps. Their differences between two substrates under one metal beat predicting none, though for electrons only narrowly without the gaps of over 5 eV, but those between two metals on one substrate didn't: they were 0.44 eV off against 0.38, though 70% of those measured at 0.2 eV or more had the right sign. The works were compared with those of 62 pairs, mostly from liquid drops on ceramics or glass and then raised by 28% (the median by which the solid metals' calculated surface energies exceed their liquids' measured surface tensions), and were 0.76 J/m² too high on average, most of all on nitrides, SiC and diamond, and their differences were worse than predicting none (1.04 against 0.54 J/m²). The dipole is unchecked. Where two metals' barriers were calculated to differ by 0.65 eV or more, the measured difference was typically a third of that, so a ranking of metals is the calculation's, and may not hold in real contacts. The 25 electron barriers that were calculated at 0.6 eV or less, with 1.5 eV or more for holes, were 0.5 eV too low on average. About a fifth of the library was added after this comparison: most of its magnets, ordered alloys and semimetals, every crystal of over 24 atoms, and those with Pr, Nd or a noble gas. Eleven electron barriers with those metals, seven of them Cr's, were then 0.77 eV off, or 0.43 without Cr on BN, which was 2.2 eV too low. Three more were stopped unfinished.", "properties": {"electron barrier": {"bar": "missed, with an error in a change of substrate of 0.63 eV, against a bar of 0.40 and 1.31 for predicting no change", "least_change_taken_as_resolved": "0.65 eV"}, "hole barrier": {"bar": "missed, with an error in a change of substrate of 0.80 eV, against a bar of 0.40 and 1.71 for predicting no change", "least_change_taken_as_resolved": "0.8 eV"}}, "failed": {"a barrier's change between two metals on one substrate": "an error of 0.44 eV, against a bar of 0.40 and 0.38 for predicting no change", "work of separation": "an error in a change of 1.04 J/m², against a bar of 0.45 and 0.54 for predicting no change"}}, "known_limit": "Against measurements of liquid metals on crystals with a gap, this method's works of separation did worse than predicting no change. They are those of ideal, clean faces, and can be many times the measured ones, above all on diamond, SiC and nitrides.", "warnings": ["The 4f electrons of Nd are held in the core, as for a trivalent atom, by pslibrary's PAW files with an added f projector that was set by agreement with VASP.", "Nothing tests how far the two crystals would react in time, or whether this interface could be grown. Other faces, endings or oxygen contents can give very different values."], "caution": "Some of these results are doubtful; see the notes after them.", "substrate": {"formula": "As2SO6", "space_group": "P2_12_12", "lattice_lengths_A": [4.614, 11.477, 4.665], "face": "(001)", "cells_in_the_ending": 1, "outer_planes_before_relaxing": "O₂, As₂S at 0.8 Å, O₂ at 1.1 Å, O₄ at 1.7 Å", "on_the_relaxed_bare_face": "each element's outermost atom lies at a depth of 0.0 Å for O, 0.8 Å for S and 0.8 Å for As", "hse06_gap_eV": 5.72, "r2scan_rvv10_gap_without_spin_orbit_coupling_eV": 4.84, "spin_orbit_coupling_included": true, "bare_ionisation_energy_eV": 7.84, "bare_electron_affinity_eV": 2.12}, "film": {"formula": "NdPt2", "space_group": "Fd-3m", "lattice_lengths_A": [7.74, 7.74, 7.74], "face": "(111)", "cells_in_the_ending": 1, "outer_planes_before_relaxing": "Nd, Pt₃ at 1.7 Å", "on_the_relaxed_bare_face": "each element's outermost atom lies at a depth of 0.0 Å for Nd and 1.5 Å for Pt", "note": "The lattice lengths are the unstrained crystal's, and the bare levels the strained film's.", "bare_work_function_eV": 2.55}, "fit": "4 cells of NdPt₂(111) on 2 of As₂SO₆(001), with [1-21] along [100], in 105.9 Å² and 216 atoms; the film is strained by +4.9% and −2.7% in the plane and −0.7% along its normal", "values": {"electron_barrier_eV": 2.4, "hole_barrier_eV": 3.32, "work_of_separation_J_per_m2": 2.43, "shortest_distance_across_A": 2.22, "interface_dipole_eV": -1.97}, "standard_errors": {}, "definitions": {"electron_barrier_eV": "The substrate's conduction edge less the Fermi level.", "hole_barrier_eV": "The Fermi level less the substrate's valence edge.", "work_of_separation_J_per_m2": "The energy to part the interface into two relaxed slabs, with the film still strained.", "shortest_distance_across_A": "The shortest distance between an atom of the substrate and one of the film.", "interface_dipole_eV": "How far joining raises the film's levels against the substrate's, from where a common vacuum level puts them."}, "search": ["the learned potential PET-MAD, with D3's dispersion, relaxed 30 placings of 3 pairs of endings, and has a work of separation of 1.85 J/m² for this one", "As₂SO₆ ends, before relaxing and in one cell of its face, in O₂, As₂S at 0.8 Å, O₂ at 1.1 Å, O₄ at 1.7 Å", "NdPt₂ ends, before relaxing and in one cell of its face, in Nd, Pt₃ at 1.7 Å", "the potential has no spin, and was given La in place of Nd"], "other_endings": ["in the same DFT with NdPt₂ ending in Pt, Nd at 0.6 Å, Pt₃ at 2.2 Å, which ranks 0.25 J/m² behind: electron barrier 3.42 eV, hole barrier 2.30 eV, dipole −1.59 eV and work of separation 2.15 J/m², with a bare work function of 3.95 eV for NdPt₂ and Nd–O nearest across (its joined cell's furthest atom, of O, moved 3.74 Å; less sure, for a rearranged joined cell and the start of a reaction or of mixing)"], "bonding": "shortest distance across 2.22 Å (Nd–O, the film's atom first); contacts within 1.17 times their covalent radii and 0.7 Å of both atoms' shortest: Nd–O 14.2 per nm² at 2.22–2.88 Å, Pt–As 5.7 per nm² at 2.41–2.49 Å, Nd–S 0.9 per nm² at 2.91 Å, Nd–As 0.9 per nm² at 3.02 Å", "structure": {"cell_A": [[9.228, 0.0, 0.0], [0.0, 11.477, 0.0], [0.0, 0.0, 44.8]], "symbols": "O O S As As O O O O O O O O As As S O O O O S As As O O O O O O O O As As S O O O O S As As O O O O O O O O As As S O O O O S As As O O O O O O O O As As S O O O O S As As O O O O O O O O As As S O O O O S As As O O O O O O O O As As S O O O O S As As O O O O O O O O As As S O O O O S As As O O O O O O O O As As S O O Pt Nd Pt Pt Pt Nd Pt Nd Pt Pt Pt Nd Pt Nd Pt Pt Pt Nd Pt Nd Pt Pt Pt Nd Pt Nd Pt Pt Pt Nd Pt Nd Pt Pt Pt Nd Pt Nd Pt Pt Pt Nd Pt Nd Pt Pt Pt Nd Pt Nd Pt Pt Pt Nd Pt Nd Pt Pt Pt Nd Pt Nd Pt Pt Pt Nd Pt Nd Pt Pt Pt Nd", "substrate_atoms": 144, "positions_from_the_learned_potential_A": [[2.85, 4.64, 6.51], [1.69, 6.8, 6.5], [2.29, 5.74, 7.26], [3.34, 2.29, 7.3], [1.27, 9.22, 7.3], [0.4, 2.79, 7.56], [4.21, 8.74, 7.56], [3.41, 6.27, 8.17], [1.24, 5.24, 8.27], [1.09, 10.94, 8.15], [3.56, 0.54, 8.12], [2.7, 2.99, 8.81], [1.91, 8.48, 8.78], [1.04, 3.54, 9.07], [3.58, 7.93, 9.05], [0.0, 0.01, 9.08], [0.57, 1.08, 9.87], [4.02, 10.43, 9.86], [2.89, 4.67, 11.18], [1.73, 6.8, 11.17], [2.31, 5.74, 11.95], [3.38, 2.21, 12.02], [1.23, 9.27, 12.02], [0.43, 2.75, 12.3], [4.18, 8.73, 12.3], [3.38, 6.26, 12.89], [1.23, 5.21, 12.89], [1.08, 10.95, 12.92], [3.54, 0.53, 12.92], [2.74, 2.99, 13.51], [1.87, 8.48, 13.51], [1.08, 3.53, 13.79], [3.54, 7.95, 13.79], [0.0, 0.0, 13.86], [0.58, 1.07, 14.64], [4.04, 10.41, 14.64], [2.88, 4.67, 15.84], [1.73, 6.81, 15.84], [2.31, 5.74, 16.62], [3.38, 2.21, 16.68], [1.23, 9.27, 16.68], [0.43, 2.75, 16.96], [4.18, 8.73, 16.96], [3.38, 6.26, 17.56], [1.23, 5.21, 17.56], [1.08, 10.95, 17.58], [3.54, 0.53, 17.58], [2.74, 2.99, 18.18], [1.87, 8.48, 18.18], [1.08, 3.53, 18.46], [3.54, 7.95, 18.46], [0.0, 0.0, 18.52], [0.57, 1.09, 19.31], [4.02, 10.41, 19.3], [2.78, 4.2, 20.73], [1.72, 6.36, 20.67], [2.6, 5.51, 21.41], [3.32, 2.27, 21.3], [1.58, 9.12, 21.63], [0.43, 3.14, 21.93], [5.04, 8.47, 21.46], [3.99, 6.11, 21.55], [2.14, 5.24, 22.87], [1.48, 10.98, 23.53], [3.8, 0.25, 21.92], [2.71, 2.56, 23.06], [2.69, 8.2, 22.84], [1.24, 3.54, 23.46], [4.4, 7.55, 22.77], [0.2, 0.25, 23.59], [0.5, 1.5, 24.36], [4.45, 10.34, 23.81], [7.46, 4.64, 6.51], [6.31, 6.8, 6.5], [6.91, 5.74, 7.26], [7.96, 2.29, 7.3], [5.88, 9.22, 7.3], [5.01, 2.79, 7.56], [8.82, 8.74, 7.56], [8.02, 6.27, 8.17], [5.86, 5.24, 8.27], [5.7, 10.94, 8.15], [8.17, 0.54, 8.12], [7.31, 2.99, 8.81], [6.53, 8.48, 8.78], [5.65, 3.54, 9.07], [8.19, 7.93, 9.05], [4.62, 0.01, 9.08], [5.19, 1.08, 9.87], [8.63, 10.43, 9.86], [7.5, 4.67, 11.18], [6.34, 6.8, 11.17], [6.92, 5.74, 11.95], [8.0, 2.21, 12.02], [5.84, 9.27, 12.02], [5.05, 2.75, 12.3], [8.79, 8.73, 12.3], [8.0, 6.26, 12.89], [5.84, 5.21, 12.89], [5.69, 10.95, 12.92], [8.15, 0.53, 12.92], [7.35, 2.99, 13.51], [6.49, 8.48, 13.51], [5.69, 3.53, 13.79], [8.15, 7.95, 13.79], [4.61, 0.0, 13.86], [5.19, 1.07, 14.64], [8.65, 10.41, 14.64], [7.5, 4.67, 15.84], [6.34, 6.81, 15.84], [6.92, 5.74, 16.62], [8.0, 2.21, 16.68], [5.84, 9.27, 16.68], [5.05, 2.75, 16.96], [8.79, 8.73, 16.96], [8.0, 6.26, 17.56], [5.84, 5.21, 17.56], [5.69, 10.95, 17.58], [8.15, 0.53, 17.58], [7.35, 2.99, 18.18], [6.49, 8.48, 18.18], [5.69, 3.53, 18.46], [8.15, 7.95, 18.46], [4.61, 0.0, 18.52], [5.18, 1.08, 19.32], [8.66, 10.41, 19.32], [7.39, 4.4, 21.07], [7.16, 6.72, 21.27], [7.32, 5.49, 22.07], [8.1, 2.41, 21.57], [6.89, 8.7, 21.65], [5.0, 2.73, 21.69], [0.15, 8.63, 22.21], [8.48, 5.5, 22.97], [6.14, 5.32, 23.0], [6.18, 11.17, 22.28], [8.98, 0.58, 22.21], [7.23, 2.65, 23.21], [6.79, 8.53, 23.35], [5.46, 2.94, 23.4], [8.64, 7.4, 25.29], [4.87, 11.39, 22.84], [5.0, 1.12, 23.82], [8.39, 11.0, 24.29], [1.34, 10.02, 38.3], [8.9, 1.42, 38.0], [1.98, 8.58, 36.09], [1.96, 11.46, 36.09], [8.9, 10.0, 36.1], [8.87, 1.41, 34.48], [2.68, 7.14, 33.88], [1.1, 10.01, 33.34], [8.02, 2.84, 31.66], [8.01, 11.45, 31.65], [1.1, 1.39, 31.65], [1.12, 10.05, 30.01], [8.75, 1.46, 29.46], [7.16, 10.02, 28.78], [0.27, 11.47, 27.37], [0.24, 8.75, 27.21], [2.54, 10.01, 27.18], [2.84, 0.81, 25.25], [1.34, 4.29, 38.3], [8.9, 7.15, 38.0], [1.98, 2.84, 36.09], [1.96, 5.72, 36.09], [8.9, 4.26, 36.1], [8.87, 7.15, 34.48], [2.68, 1.4, 33.88], [1.1, 4.28, 33.34], [8.02, 8.58, 31.66], [8.01, 5.71, 31.65], [1.1, 7.13, 31.65], [1.04, 4.28, 29.98], [8.73, 7.14, 29.41], [7.1, 4.3, 28.72], [0.3, 5.76, 27.01], [0.12, 3.04, 27.3], [2.51, 4.3, 27.18], [2.42, 7.4, 25.24], [5.95, 1.42, 38.3], [4.28, 4.28, 38.0], [6.59, 11.45, 36.09], [6.57, 2.85, 36.09], [4.28, 1.39, 36.1], [4.26, 4.28, 34.48], [7.29, 10.01, 33.88], [5.72, 1.41, 33.34], [3.41, 5.71, 31.66], [3.4, 2.84, 31.65], [5.71, 4.26, 31.65], [5.69, 1.43, 29.97], [4.11, 4.26, 29.4], [2.52, 1.46, 28.74], [4.75, 2.73, 27.12], [4.89, 11.43, 27.27], [7.11, 1.44, 27.32], [7.39, 4.65, 25.19], [5.95, 7.16, 38.3], [4.28, 10.02, 38.0], [6.59, 5.71, 36.09], [6.57, 8.59, 36.09], [4.28, 7.13, 36.1], [4.26, 10.02, 34.48], [7.29, 4.27, 33.88], [5.72, 7.15, 33.34], [3.41, 11.45, 31.66], [3.4, 8.58, 31.65], [5.71, 10.0, 31.65], [5.68, 7.12, 30.01], [4.13, 9.94, 29.42], [2.51, 7.08, 28.77], [4.66, 8.36, 27.18], [4.9, 5.58, 27.09], [7.06, 7.18, 27.17], [6.58, 9.82, 25.22]], "relaxed_positions_A": [[2.85, 4.64, 6.51], [1.69, 6.8, 6.5], [2.29, 5.74, 7.26], [3.34, 2.29, 7.3], [1.27, 9.22, 7.3], [0.4, 2.79, 7.56], [4.21, 8.74, 7.56], [3.41, 6.27, 8.17], [1.24, 5.24, 8.27], [1.09, 10.94, 8.15], [3.56, 0.54, 8.12], [2.7, 2.99, 8.81], [1.91, 8.48, 8.78], [1.04, 3.54, 9.07], [3.58, 7.93, 9.05], [0.0, 0.01, 9.08], [0.57, 1.08, 9.87], [4.02, 10.43, 9.86], [2.89, 4.67, 11.18], [1.73, 6.8, 11.17], [2.31, 5.74, 11.95], [3.38, 2.21, 12.02], [1.23, 9.27, 12.02], [0.43, 2.75, 12.3], [4.18, 8.73, 12.3], [3.38, 6.26, 12.89], [1.23, 5.21, 12.89], [1.08, 10.95, 12.92], [3.54, 0.53, 12.92], [2.74, 2.99, 13.51], [1.87, 8.48, 13.51], [1.08, 3.53, 13.79], [3.54, 7.95, 13.79], [0.0, 0.0, 13.86], [0.58, 1.07, 14.64], [4.04, 10.41, 14.64], [2.88, 4.67, 15.84], [1.73, 6.81, 15.84], [2.31, 5.74, 16.62], [3.38, 2.21, 16.68], [1.23, 9.27, 16.68], [0.43, 2.75, 16.96], [4.18, 8.73, 16.96], [3.38, 6.26, 17.56], [1.23, 5.21, 17.56], [1.08, 10.95, 17.58], [3.54, 0.53, 17.58], [2.74, 2.99, 18.18], [1.87, 8.48, 18.18], [1.08, 3.53, 18.46], [3.54, 7.95, 18.46], [0.0, 0.0, 18.52], [0.58, 1.08, 19.28], [4.02, 10.4, 19.28], [2.17, 4.68, 21.37], [1.64, 6.97, 20.93], [2.43, 6.03, 21.8], [3.65, 2.26, 21.26], [1.59, 8.94, 21.42], [0.38, 2.68, 21.7], [5.47, 8.46, 21.32], [3.89, 6.38, 21.52], [2.19, 6.26, 23.23], [1.64, 10.71, 24.26], [3.99, 0.22, 22.12], [2.73, 2.43, 22.93], [3.07, 8.77, 22.5], [1.14, 3.18, 23.2], [4.58, 7.77, 22.65], [0.45, 0.05, 23.79], [0.82, 1.43, 24.35], [4.89, 10.34, 23.86], [7.46, 4.64, 6.51], [6.31, 6.8, 6.5], [6.91, 5.74, 7.26], [7.96, 2.29, 7.3], [5.88, 9.22, 7.3], [5.01, 2.79, 7.56], [8.82, 8.74, 7.56], [8.02, 6.27, 8.17], [5.86, 5.24, 8.27], [5.7, 10.94, 8.15], [8.17, 0.54, 8.12], [7.31, 2.99, 8.81], [6.53, 8.48, 8.78], [5.65, 3.54, 9.07], [8.19, 7.93, 9.05], [4.62, 0.01, 9.08], [5.19, 1.08, 9.87], [8.63, 10.43, 9.86], [7.5, 4.67, 11.18], [6.34, 6.8, 11.17], [6.92, 5.74, 11.95], [8.0, 2.21, 12.02], [5.84, 9.27, 12.02], [5.05, 2.75, 12.3], [8.79, 8.73, 12.3], [8.0, 6.26, 12.89], [5.84, 5.21, 12.89], [5.69, 10.95, 12.92], [8.15, 0.53, 12.92], [7.35, 2.99, 13.51], [6.49, 8.48, 13.51], [5.69, 3.53, 13.79], [8.15, 7.95, 13.79], [4.61, 0.0, 13.86], [5.19, 1.07, 14.64], [8.65, 10.41, 14.64], [7.5, 4.67, 15.84], [6.34, 6.81, 15.84], [6.92, 5.74, 16.62], [8.0, 2.21, 16.68], [5.84, 9.27, 16.68], [5.05, 2.75, 16.96], [8.79, 8.73, 16.96], [8.0, 6.26, 17.56], [5.84, 5.21, 17.56], [5.69, 10.95, 17.58], [8.15, 0.53, 17.58], [7.35, 2.99, 18.18], [6.49, 8.48, 18.18], [5.69, 3.53, 18.46], [8.15, 7.95, 18.46], [4.61, 0.0, 18.52], [5.2, 1.08, 19.29], [8.65, 10.4, 19.29], [7.53, 4.43, 20.99], [7.61, 6.8, 21.14], [7.58, 5.58, 21.98], [7.78, 2.55, 21.69], [7.2, 8.86, 21.73], [5.05, 2.99, 21.65], [0.52, 8.67, 22.7], [8.74, 5.45, 22.85], [6.35, 5.57, 22.82], [6.39, 11.1, 22.04], [9.56, 0.05, 22.37], [7.64, 2.87, 23.36], [7.04, 8.59, 23.39], [3.79, 4.11, 25.44], [8.49, 6.85, 25.47], [5.26, 11.44, 22.88], [5.5, 1.12, 23.76], [8.47, 11.08, 24.48], [0.94, 9.79, 38.25], [8.5, 1.18, 37.95], [1.58, 8.34, 36.05], [1.56, 11.22, 36.04], [8.5, 9.76, 36.05], [8.47, 1.17, 34.44], [2.28, 6.9, 33.83], [0.71, 9.78, 33.29], [7.63, 2.6, 31.61], [7.62, 11.21, 31.61], [0.7, 1.16, 31.6], [0.74, 9.77, 30.0], [8.33, 1.16, 29.48], [6.8, 9.74, 28.84], [-0.16, 11.18, 27.42], [-0.16, 8.49, 27.2], [2.14, 9.8, 27.32], [3.34, 0.95, 24.83], [0.94, 4.05, 38.25], [8.5, 6.92, 37.95], [1.58, 2.6, 36.05], [1.56, 5.48, 36.04], [8.5, 4.02, 36.05], [8.47, 6.91, 34.44], [2.28, 1.16, 33.83], [0.71, 4.04, 33.29], [7.63, 8.34, 31.61], [7.62, 5.47, 31.61], [0.7, 6.89, 31.6], [0.66, 4.03, 30.01], [8.35, 6.9, 29.4], [6.72, 4.05, 28.65], [-0.24, 5.25, 27.21], [-0.21, 2.6, 27.38], [2.08, 3.98, 27.2], [1.77, 8.3, 24.63], [5.55, 1.18, 38.25], [3.88, 4.05, 37.95], [6.2, 11.21, 36.05], [6.17, 2.61, 36.04], [3.88, 1.15, 36.05], [3.86, 4.04, 34.44], [6.89, 9.77, 33.83], [5.32, 1.17, 33.29], [3.01, 5.47, 31.61], [3.0, 2.6, 31.61], [5.31, 4.02, 31.6], [5.28, 1.19, 29.98], [3.73, 4.04, 29.39], [2.17, 1.22, 28.59], [4.5, 2.49, 27.16], [4.5, 11.18, 27.25], [6.74, 1.11, 27.38], [6.85, 4.33, 24.83], [5.55, 6.92, 38.25], [3.88, 9.78, 37.95], [6.2, 5.47, 36.05], [6.17, 8.35, 36.04], [3.88, 6.89, 36.05], [3.86, 9.78, 34.44], [6.89, 4.03, 33.83], [5.32, 6.91, 33.29], [3.01, 11.21, 31.61], [3.0, 8.34, 31.61], [5.31, 9.76, 31.6], [5.24, 6.89, 29.99], [3.76, 9.78, 29.43], [2.1, 6.85, 28.48], [4.47, 8.39, 27.23], [4.47, 5.64, 27.19], [6.71, 7.0, 27.22], [6.75, 9.68, 25.35]], "largest_force_eV_per_A": 0.198}, "notes_on_the_results": {"warnings": ["The joined cell has rearranged, moving an atom of As in As₂SO₆ by 3.1 Å and an atom of Nd in NdPt₂ by 1.7 Å, and another search could end elsewhere.", "The crystals have begun to react or mix, and the values include that. These atoms have lost at least half of their shortest bonds to their own crystal, and are bonded to the other: 3 O of As₂SO₆ (from As to Nd) and 2 As of As₂SO₆ (from O to Pt)."]}, "run_times": ["structure search with the learned potential PET-MAD and D3 (216 atoms): 1,676 s on 16 vCPUs (AMD EPYC).", "r²SCAN+rVV10 potentials and edges of a bulk crystal in our DFT code (18 atoms): 10 s on 16 vCPUs (Intel Xeon).", "HSE06 band edges of a bulk crystal in our DFT code (18 atoms): 16 s on 16 vCPUs (AMD EPYC).", "r²SCAN+rVV10 relaxation of a slab in our DFT code (216 atoms): 3,396 s on 16 vCPUs (AMD EPYC).", "r²SCAN+rVV10 relaxation of a slab in our DFT code, 5 runs (144 to 216 atoms): 330 to 3,640 s each on 16 vCPUs (AMD EPYC).", "r²SCAN+rVV10 single point of a slab in our DFT code, 2 runs (216 atoms): 315 to 514 s each on 60 vCPUs (AMD EPYC).", "r²SCAN+rVV10 single point of a slab in our DFT code (144 atoms): 245 s on 16 vCPUs (AMD EPYC).", "r²SCAN+rVV10 relaxation of a slab in our DFT code, 2 runs (72 atoms): 634 to 730 s each on 16 vCPUs (Intel Xeon).", "r²SCAN+rVV10 single point of a slab in our DFT code, 2 runs (72 atoms): 726 to 814 s each on 16 vCPUs (Intel Xeon)."]}